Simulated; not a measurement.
{"property": "segregation of a dopant, solute or vacancy to a planar fault", "host": "RuAl", "host_structure": "B2", "fault": "top of the slip by [0 0 1] on (1 1 0)", "guest": "Nb on a site of Ru", "series": ["Guests on sites of Ru at the top of the slip by [0 0 1] on (1 1 0) in B2 RuAl"], "definition": "A segregation energy is that of the cell with the guest at a site, less that with it at the reference, 9.5 Å from the fault's middle. A negative one means that the fault binds the guest. The crystal has slipped by 0.50 of the vector, where its energy is highest, so a negative one lowers the barrier to slip.", "method": "r²SCAN, with plane waves and PAW, in a fixed periodic cell of 120 sites, in which the faults lie 21 Å apart and the guest 8.4 Å from its images. The learned potential PET-MAD, which knows no charge, relaxed 15 starts, with the guest or its neighbours pushed off each site. r²SCAN relaxed every atom, from each ideal site, keeping each start's symmetry, with each atomic plane's centre held sideways. The plane waves faded out smoothly about a cutoff of 450 eV, with Gaussian smearing of 0.2 eV, and energies are taken to zero width. It was relaxed on 3×3×1 k-points, and its energy is on 9×8×3. The DFT code's search for lower electronic states ran on each final structure, on the coarser mesh, and included magnetic ones. PBEsol and RPBE repeated the main sites as single points on r²SCAN's structures, at 360 and 360 eV. The structures were scaled by 0.998 for PBEsol and 1.013 for RPBE, which brings the pure host to that functional's own volume. There is no spin–orbit coupling, and no vibration or temperature. Neighbours are listed out to 3.15 Å, or to 1.22 times the nearest one's distance if that is more.", "known_errors": "These segregation energies haven't been checked against measurements. Wider or longer cells, or denser k-meshes, moved the energies of ten substitutional solutes in nonmagnetic elemental metals by 0.005 eV (5%) on average, and at most by 0.02. Larger cells weren't tried in compounds. A search with three times the starts and no symmetry changed one of 13 cases drawn at random, none of them an interstitial, by over 0.01 eV. That was Ni in TiN, by 0.06, which can leave its site in several directions. A metal's expansion is an estimate, corrected by the finer mesh's stress and a guessed stiffness, and can differ by 0.05 Å from its relaxed structure's.", "doubts": ["Some of these results are doubtful; see the notes after them."], "segregation_energy_on_the_site_nearest_the_fault's_middle_eV": {"r2SCAN": -0.061, "PBEsol": -0.293, "RPBE": -0.189}, "agreement": "The methods agree on the sign. They span 0.232, or 128% of their mean size.", "lowest_site_near_the_fault": {"height_ang": -5.26, "segregation_energy_eV": {"r2SCAN": -0.095, "PBEsol": -0.115, "RPBE": -0.098}}, "sites": [{"height_ang": -0.91, "segregation_energy_eV": {"r2SCAN": -0.061, "PBEsol": -0.293, "RPBE": -0.189}, "r2SCAN": {"without_the_guest": {"neighbours_ang": "1 Al at 2.441, 4 Al at 2.602, 2 Al at 2.675, 2 Ru at 2.983, 2 Ru at 3.102", "bader_charge_e": -1.7, "moment_muB": 0.39}, "neighbours_ang": "1 Al at 2.544, 4 Al at 2.748, 2 Al at 2.824, 2 Ru at 2.829, 2 Ru at 3.109", "move_off_the_site_ang": 0.07, "bader_charge_e": 0.6, "moment_muB": 0.49, "segregation_on_the_coarser_mesh_eV": -0.072}}, {"height_ang": -3.19, "segregation_energy_eV": {"r2SCAN": 0.446, "PBEsol": 0.297, "RPBE": 0.291}, "r2SCAN": {"without_the_guest": {"neighbours_ang": "2 Al at 2.470, 6 Al at 2.583, 2 Ru at 2.954, 2 Ru at 2.983, 2 Ru at 3.102", "bader_charge_e": -2.39, "moment_muB": 0.03}, "neighbours_ang": "2 Ru at 2.566, 2 Al at 2.668, 4 Al at 2.749, 2 Al at 2.753, 1 Ru at 2.903, 1 Ru at 2.920", "move_off_the_site_ang": 0.25, "bader_charge_e": 0.72, "moment_muB": 0.0, "segregation_on_the_coarser_mesh_eV": 0.415}}, {"height_ang": -5.26, "segregation_energy_eV": {"r2SCAN": -0.095, "PBEsol": -0.115, "RPBE": -0.098}, "r2SCAN": {"without_the_guest": {"neighbours_ang": "6 Al at 2.585, 2 Al at 2.595, 2 Ru at 2.954, 2 Ru at 2.983, 2 Ru at 3.007", "bader_charge_e": -2.11, "moment_muB": -0.01}, "neighbours_ang": "3 Al at 2.769, 2 Ru at 2.771, 2 Al at 2.775, 1 Al at 2.780, 1 Ru at 2.785, 1 Al at 2.807, 1 Al at 2.812, 1 Ru at 2.814, 2 Ru at 2.924", "move_off_the_site_ang": 0.05, "bader_charge_e": 0.87, "moment_muB": -0.01, "segregation_on_the_coarser_mesh_eV": -0.1}}, {"height_ang": -7.4, "segregation_energy_eV": {"r2SCAN": 0.003}, "r2SCAN": {"without_the_guest": {"neighbours_ang": "4 Al at 2.580, 4 Al at 2.584, 2 Ru at 2.969, 2 Ru at 2.983, 2 Ru at 3.007", "bader_charge_e": -2.14, "moment_muB": -0.01}, "neighbours_ang": "2 Al at 2.753, 4 Al at 2.768, 2 Ru at 2.768, 2 Al at 2.791, 1 Ru at 2.804, 1 Ru at 2.811, 2 Ru at 2.932", "move_off_the_site_ang": 0.06, "bader_charge_e": 0.83, "moment_muB": 0.0, "segregation_on_the_coarser_mesh_eV": -0.03}}, {"height_ang": -9.49, "role": "the reference", "stands_at_eV": 0.0, "r2SCAN": {"without_the_guest": {"neighbours_ang": "6 Al at 2.583, 2 Al at 2.592, 2 Ru at 2.969, 2 Ru at 2.983, 2 Ru at 2.992", "bader_charge_e": -2.1, "moment_muB": 0.01}, "neighbours_ang": "2 Ru at 2.743, 2 Al at 2.753, 4 Al at 2.764, 2 Al at 2.801, 1 Ru at 2.813, 1 Ru at 2.828, 2 Ru at 2.943", "move_off_the_site_ang": 0.08, "bader_charge_e": 0.84, "moment_muB": 0.0}}], "clean_fault_r2SCAN": {"energy_mJ_per_m2": 1130, "expansion_along_the_normal_ang": 0.31, "volume_for_each_site_ang3": 13.47}, "perfect_crystal_r2SCAN": {"space_group": "Pm-3m (221)", "unstrained_cell_to_which_the_indices_refer": {"a_ang": 2.983, "b_ang": 2.983, "c_ang": 2.983, "alpha": 90.0, "beta": 90.0, "gamma": 90.0}, "bulk_modulus_at_fixed_shape_and_sites_GPa": 220}, "structures_r2SCAN": {"about": "The atoms are those nearest the guest, in Å from it, with z along the fault's normal.", "cell_ang": [[0.0, 8.438, 0.0], [-8.95, 0.0, 0.0], [-1.492, 0.0, 21.407]], "at_a_height_of_-0.91_ang": ["Nb 0.000 0.000 0.000", "Al -0.002 0.000 2.544", "Al 1.562 -2.229 -0.382", "Al 1.562 2.229 -0.382", "Al -1.562 -2.228 -0.382", "Al -1.562 2.228 -0.382", "Al -1.527 0.000 -2.374", "Al 1.525 0.000 -2.377", "Ru 2.827 0.000 -0.086", "Ru -2.830 0.000 -0.083", "Ru 0.001 -2.081 -2.309", "Ru 0.001 2.081 -2.309", "Ru 1.506 -2.080 2.067", "Ru 1.506 2.080 2.067", "Ru -1.506 -2.080 2.067", "Ru -1.506 2.080 2.067", "Al -2.992 0.000 2.369", "Al 2.995 0.000 2.366", "Ru 0.002 4.219 -0.076", "Ru 2.991 -2.107 -2.358", "Ru 2.991 2.107 -2.358", "Ru -2.990 -2.108 -2.359", "Ru -2.990 2.108 -2.359", "Ru -0.001 0.000 -4.428", "Ru 1.523 0.000 4.395", "Ru -1.523 0.000 4.398", "Al 0.001 -2.116 4.285", "Al 0.001 2.116 4.285"], "at_the_reference": ["Nb 0.000 0.000 0.000", "Ru 0.004 -1.981 1.897", "Ru 0.004 1.981 1.897", "Al -1.619 0.000 2.225", "Al 1.627 0.000 2.222", "Al -1.590 -2.257 -0.114", "Al -1.590 2.257 -0.114", "Al 1.598 -2.254 -0.114", "Al 1.598 2.254 -0.114", "Al -1.560 0.000 -2.326", "Al 1.568 0.000 -2.323", "Ru -2.812 0.000 -0.078", "Ru 2.827 0.000 -0.079", "Ru 0.004 -2.036 -2.125", "Ru 0.004 2.036 -2.125", "Ru 0.005 0.000 4.173", "Ru -2.985 -2.115 2.012", "Ru -2.985 2.115 2.012", "Ru 2.994 -2.115 2.013", "Ru 2.994 2.115 2.013", "Ru 0.005 4.219 -0.076", "Ru -2.989 -2.109 -2.220", "Ru -2.989 2.109 -2.220", "Ru 2.996 -2.109 -2.220", "Ru 2.996 2.109 -2.220", "Ru 0.004 0.000 -4.319"]}, "notes_on_the_results": {"doubts": ["r²SCAN gave the host's atoms moments of up to 0.39 μB, though it isn't a magnet, and magnetised the fault even without a guest. It tends to overstate metals' magnetism.", "This is the straight path's top. Without a guest, a path that relaxes sideways is 9% lower in r²SCAN."]}, "run_times": ["r²SCAN relaxation of the perfect crystal, in the DFT code (2 atoms): 15 s on 8 vCPUs (AMD EPYC).", "r²SCAN single points of the perfect crystal, in the DFT code (20 atoms): 61 s on 8 vCPUs (AMD EPYC).", "r²SCAN relaxations and single points along a slip, in the DFT code (20 atoms): 681 s on 16 vCPUs (AMD EPYC).", "a search of a guest's sites and forms on the learned potential PET-MAD (120 atoms): 38 s on 16 vCPUs (Intel Xeon).", "r²SCAN runs of the wide cell without a guest, in the DFT code, 2 runs (120 atoms): 124 to 501 s each on 16 vCPUs (AMD EPYC, Intel Xeon).", "r²SCAN relaxation and single point of a guest at one site, in the DFT code, 5 runs (120 atoms): 3,220 to 4,508 s each on 32 vCPUs (AMD EPYC 9755, Intel Xeon).", "PBEsol search for the perfect crystal's volume, in the DFT code (2 atoms): 6 s on 8 vCPUs (AMD EPYC).", "PBEsol single points on r²SCAN's structures, in the DFT code, 4 runs (120 atoms): 27 to 28 s each on one H100.", "RPBE search for the perfect crystal's volume, in the DFT code (2 atoms): 9 s on 8 vCPUs (AMD EPYC).", "RPBE single points on r²SCAN's structures, in the DFT code, 4 runs (120 atoms): 29 to 58 s each on one H100."]}